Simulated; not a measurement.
{"series": "Sn clusters on bare Si(100), with buckled dimers (p(2×2))", "what_changes": "the number of atoms", "about": "These values are gathered from the members' own records, and the series may have further members that aren't given here. A pair of members is compared in the methods that have both. The methods disagree on it if two put it in opposite orders, each by more than any stated margin, and it's otherwise too close to tell if one is within that margin. Signs are counted likewise. A percentage is null where the mean size is within the margin. Agreement between methods doesn't show that they're right.", "quantities": [{"quantity": "binding of the last atom, against a lone adatom, in eV", "methods_and_checks": ["Slab DFT in our DFT code, on the lowest flat and heaped clusters that a search with learned potentials and DFT found. Each semilocal method relaxed those, and any hybrid's or VASP's values are single points. A positive binding is a gain. One that breaks or much stretches a bond of the slab counts as reacted, and is used only where no other was found, or where most clusters react. A cluster is heaped if an atom sits on top of others, or stands over 1.2 Å above one and clearly further from the slab, so an upright one counts. Any other is called flat, and can be tilted, puckered or even three-dimensional. Either may be a saddle. This method missed our own marks against measurements. In r²SCAN+rVV10, dimers' binding on metals had a median error of 47% (0.09 eV; always guessing the measured median gives 34%), too strong in 6 of 14, with the right sign in 10 of 11 changes over 0.1 eV. Lone atoms' binding, nearly all on metals, had a median error of 26% (0.53 eV; always guessing the measured median gives 15%), too strong in 21 of 26, with the right sign in 48 of 62 changes over 0.1 eV. Whether the flat cluster of six is the lower gave the observed wetting in 50 of 59 pairs, and wrongly said 'wets' in 9 and 'does not wet' in 0, while guessing that metals alone are wetted gets 50. No nitride, silica or passivated face was among these. The search can miss a form's lowest cluster, and the slab, its mesh or a sheet's cell can be too small. A search of twice the effort from another seed, on 25 random pairs whose surface mostly stays intact, ended over 0.1 eV lower for 8 of 129 structures and as much higher for 1 (by at most 1.2 eV, or 11% of that one's binding against free atoms). It found 6 forms that the first hadn't, and missed 3. With a denser mesh (and a metal one layer thicker) or a wider sheet, the binding per atom of 12 clusters of four against free atoms moved by at most 0.09 eV (2%). Heaped less flat moved by at most 0.11 eV (10% of its mean size), but for one case whose new search missed the lowest heap, by 2.0 eV."], "members": [{"member": "2 atoms", "note": "In rev-vdW-DF2 its lone adatom is another, from a wider search. Its own record lists doubts.", "r²SCAN+rVV10": 0.58, "PBEsol": 0.44, "rev-vdW-DF2": 0.43, "HSE06+D3(BJ)": 0.52}, {"member": "3 atoms", "note": "In rev-vdW-DF2 its lone adatom is another, from a wider search. Its own record lists doubts.", "r²SCAN+rVV10": 0.48, "PBEsol": 0.53, "rev-vdW-DF2": 0.52}, {"member": "4 atoms", "note": "Its flat form's atoms differ in height by 0.9 Å, so that form isn't a level layer. In rev-vdW-DF2 its lone adatom is another, from a wider search. Its own record lists doubts.", "r²SCAN+rVV10": 0.09, "PBEsol": 0.09, "rev-vdW-DF2": 0.14}, {"member": "5 atoms", "note": "Its flat form's atoms differ in height by 1.2 Å, so that form isn't a level layer. In rev-vdW-DF2 its lone adatom is another, from a wider search. Its own record lists doubts.", "r²SCAN+rVV10": 0.68, "PBEsol": 0.91, "rev-vdW-DF2": 0.92}, {"member": "6 atoms", "note": "Its flat form's atoms differ in height by 1.1 Å, so that form isn't a level layer. In rev-vdW-DF2 its lone adatom is another, from a wider search. Its own record lists doubts.", "r²SCAN+rVV10": -0.13, "PBEsol": -0.05, "rev-vdW-DF2": -0.06}], "agreement": {"margin": 0.05, "all methods": {"on_each_member's_sign": {"agree": 4, "disagree": 0, "too_close_to_tell": 1}, "on_each_pair's_order": {"agree": 9, "disagree": 1}}, "PBEsol against r²SCAN+rVV10": {"on_each_member's_sign": {"agree": 4, "disagree": 0, "too_close_to_tell": 1}, "on_each_pair's_order": {"agree": 9, "disagree": 1}, "mean_difference": 0.044, "mean_absolute_difference_as_percent_of_the_mean_size": 25.5, "mean_absolute_difference_in_changes_between_members_as_percent_of_their_mean_size": 38.9}, "rev-vdW-DF2 against r²SCAN+rVV10": {"on_each_member's_sign": {"agree": 5, "disagree": 0}, "on_each_pair's_order": {"agree": 9, "disagree": 1}, "mean_difference": 0.05, "mean_absolute_difference_as_percent_of_the_mean_size": 28.1, "mean_absolute_difference_in_changes_between_members_as_percent_of_their_mean_size": 38.4}}}, {"quantity": "heaped less flat, for the whole cluster (positive if flat is lower), in eV", "methods_and_checks": ["Slab DFT in our DFT code, on the lowest flat and heaped clusters that a search with learned potentials and DFT found. Each semilocal method relaxed those, and any hybrid's or VASP's values are single points. A positive binding is a gain. One that breaks or much stretches a bond of the slab counts as reacted, and is used only where no other was found, or where most clusters react. A cluster is heaped if an atom sits on top of others, or stands over 1.2 Å above one and clearly further from the slab, so an upright one counts. Any other is called flat, and can be tilted, puckered or even three-dimensional. Either may be a saddle. This method missed our own marks against measurements. In r²SCAN+rVV10, dimers' binding on metals had a median error of 47% (0.09 eV; always guessing the measured median gives 34%), too strong in 6 of 14, with the right sign in 10 of 11 changes over 0.1 eV. Lone atoms' binding, nearly all on metals, had a median error of 26% (0.53 eV; always guessing the measured median gives 15%), too strong in 21 of 26, with the right sign in 48 of 62 changes over 0.1 eV. Whether the flat cluster of six is the lower gave the observed wetting in 50 of 59 pairs, and wrongly said 'wets' in 9 and 'does not wet' in 0, while guessing that metals alone are wetted gets 50. No nitride, silica or passivated face was among these. The search can miss a form's lowest cluster, and the slab, its mesh or a sheet's cell can be too small. A search of twice the effort from another seed, on 25 random pairs whose surface mostly stays intact, ended over 0.1 eV lower for 8 of 129 structures and as much higher for 1 (by at most 1.2 eV, or 11% of that one's binding against free atoms). It found 6 forms that the first hadn't, and missed 3. With a denser mesh (and a metal one layer thicker) or a wider sheet, the binding per atom of 12 clusters of four against free atoms moved by at most 0.09 eV (2%). Heaped less flat moved by at most 0.11 eV (10% of its mean size), but for one case whose new search missed the lowest heap, by 2.0 eV."], "members": [{"member": "3 atoms", "note": "In rev-vdW-DF2 its lone adatom is another, from a wider search. Its own record lists doubts.", "r²SCAN+rVV10": 2.21, "PBEsol": 1.83, "rev-vdW-DF2": 1.8}, {"member": "4 atoms", "note": "Its flat form's atoms differ in height by 0.9 Å, so that form isn't a level layer. In rev-vdW-DF2 its lone adatom is another, from a wider search. Its own record lists doubts.", "r²SCAN+rVV10": 1.09, "PBEsol": 0.93, "HSE06+D3(BJ)": 1.29}, {"member": "5 atoms", "note": "Its flat form's atoms differ in height by 1.2 Å, so that form isn't a level layer. In rev-vdW-DF2 its lone adatom is another, from a wider search. Its own record lists doubts.", "r²SCAN+rVV10": 1.48, "PBEsol": 1.28, "rev-vdW-DF2": 1.34}, {"member": "6 atoms", "note": "Its flat form's atoms differ in height by 1.1 Å, so that form isn't a level layer. In rev-vdW-DF2 its lone adatom is another, from a wider search. Its own record lists doubts.", "r²SCAN+rVV10": 0.52, "PBEsol": 0.68, "rev-vdW-DF2": 0.74, "HSE06+D3(BJ)": 0.52}], "agreement": {"margin": 0.05, "all methods": {"on_each_member's_sign": {"agree": 4, "disagree": 0}, "on_each_pair's_order": {"agree": 6, "disagree": 0}}, "PBEsol against r²SCAN+rVV10": {"on_each_member's_sign": {"agree": 4, "disagree": 0}, "on_each_pair's_order": {"agree": 6, "disagree": 0}, "mean_difference": -0.145, "mean_absolute_difference_as_percent_of_the_mean_size": 17.0, "mean_absolute_difference_in_changes_between_members_as_percent_of_their_mean_size": 30.4}, "rev-vdW-DF2 against r²SCAN+rVV10": {"on_each_member's_sign": {"agree": 3, "disagree": 0}, "on_each_pair's_order": {"agree": 3, "disagree": 0}, "mean_difference": -0.11, "mean_absolute_difference_as_percent_of_the_mean_size": 18.3, "mean_absolute_difference_in_changes_between_members_as_percent_of_their_mean_size": 37.3}, "HSE06+D3(BJ) against r²SCAN+rVV10": {"on_each_member's_sign": {"agree": 2, "disagree": 0}, "on_each_pair's_order": {"agree": 1, "disagree": 0}, "mean_difference": 0.1, "mean_absolute_difference_as_percent_of_the_mean_size": 12.4, "mean_absolute_difference_in_changes_between_members_as_percent_of_their_mean_size": 35.1}}}]}